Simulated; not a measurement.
{"material": "amorphous Si₇₁La₂₉ oxide", "family": "silicate, aluminate and oxynitride glasses", "design": {"Al": 0, "Mg": 0, "Sr": 0, "La": 29, "Y": 0, "Sc": 0, "Ta": 0, "Ti": 0, "nitrogen": 0}, "nominal_atomic_percent": {"Si": 24.87, "La": 10.16, "O": 64.97}, "method": "One small cell of this glass, which a learned potential quenched from the melt. r²SCAN in the DFT code relaxed the atoms without spin, in a cell whose volume the potential had set, and HSE06 was run on the result. A gap lies between a cell's highest filled and lowest empty levels at Γ, so tail and defect states count. The formation energy is from the elements' crystals and O₂ and N₂ molecules, with no correction. The quench is many orders of magnitude faster than any real melt's, and the glass has no hydrogen or pores, so a deposited film may be denser or lighter. This composition may crystallise or unmix when it is really melted.", "check_against_measurements": "None of these values has been checked against measurements.", "atoms_in_the_cell": {"La": 8, "O": 52, "Si": 20}, "shows_crystalline_order": false, "formation_energy_ev_per_atom": -3.157, "r2scan_gap_ev": 4.728, "hse06_gap_ev": 5.941, "relaxation": {"converged": true, "steps": 8, "energy_change_ev": -0.164, "largest_force_left_ev_per_angstrom": 0.061}, "structure_from_the_learned_potential": {"cubic_cell_side_angstrom": 10.644, "positions_angstrom": {"La": [[6.373, 3.169, 5.407], [7.06, 1.441, 1.823], [1.085, 9.848, 8.066], [0.0, 3.512, 10.578], [7.696, 1.2, 8.777], [5.615, 7.195, 3.066], [3.335, 3.439, 7.509], [9.582, 7.168, 0.966]], "O": [[2.039, 1.438, 8.819], [2.584, 7.442, 10.011], [5.141, 4.708, 4.033], [3.203, 1.445, 3.856], [4.668, 7.53, 5.681], [4.851, 8.486, 0.132], [10.58, 4.992, 7.376], [6.933, 6.491, 5.328], [3.782, 1.53, 0.274], [2.037, 2.984, 5.736], [2.214, 3.581, 0.33], [7.749, 1.336, 6.251], [0.5, 7.677, 2.459], [6.887, 2.817, 10.583], [4.57, 3.481, 1.766], [4.559, 3.833, 9.81], [7.72, 3.384, 3.059], [6.635, 10.506, 10.439], [8.279, 4.603, 6.418], [6.743, 8.969, 1.918], [9.994, 2.61, 6.151], [2.612, 7.999, 4.23], [2.751, 9.942, 10.039], [2.841, 8.752, 1.753], [9.442, 7.006, 6.191], [6.329, 7.196, 7.772], [1.1, 0.95, 0.606], [5.089, 5.041, 6.747], [5.839, 1.244, 3.781], [9.755, 0.251, 7.452], [6.736, 5.314, 9.599], [9.537, 4.718, 1.548], [7.485, 6.084, 2.201], [1.247, 10.032, 3.438], [0.451, 5.882, 10.252], [2.663, 9.108, 6.701], [3.946, 6.03, 2.193], [9.09, 5.425, 4.07], [9.827, 0.336, 4.799], [4.371, 9.891, 4.761], [4.657, 1.677, 6.051], [10.283, 9.446, 10.549], [9.235, 1.327, 0.016], [2.428, 5.281, 8.448], [0.702, 7.341, 8.167], [7.28, 7.876, 10.189], [0.751, 2.021, 3.508], [6.269, 3.024, 8.083], [2.573, 3.985, 3.375], [8.827, 6.623, 8.69], [9.18, 3.179, 8.604], [9.767, 0.286, 2.227]], "Si": [[3.743, 3.179, 0.427], [9.528, 3.765, 7.166], [2.132, 2.639, 4.185], [10.053, 6.516, 7.619], [2.437, 0.9, 10.284], [1.734, 8.549, 2.964], [5.657, 6.49, 6.448], [10.242, 0.224, 0.633], [6.181, 3.777, 9.505], [0.129, 0.525, 3.509], [8.469, 5.938, 5.44], [8.383, 4.807, 2.688], [1.639, 6.369, 9.27], [6.379, 9.027, 0.353], [4.509, 0.872, 4.642], [3.5, 8.677, 5.42], [7.224, 6.726, 9.029], [4.016, 4.574, 2.887], [9.326, 1.098, 6.125], [3.259, 8.609, 0.217]]}}, "structure_relaxed_by_dft": {"cubic_cell_side_angstrom": 10.644, "positions_angstrom": {"La": [[6.379, 3.192, 5.392], [6.97, 1.467, 1.809], [1.082, 9.827, 8.085], [10.626, 3.479, 0.005], [7.715, 1.178, 8.771], [5.562, 7.159, 3.085], [3.298, 3.431, 7.458], [9.651, 7.183, 1.001]], "O": [[2.048, 1.43, 8.775], [2.487, 7.494, 10.048], [5.092, 4.717, 3.997], [3.2, 1.465, 3.819], [4.676, 7.576, 5.77], [4.832, 8.458, 0.105], [10.583, 4.981, 7.412], [6.918, 6.474, 5.346], [3.797, 1.529, 0.247], [2.038, 3.013, 5.666], [2.219, 3.566, 0.291], [7.777, 1.346, 6.277], [0.549, 7.714, 2.51], [6.891, 2.799, 10.564], [4.582, 3.447, 1.756], [4.562, 3.827, 9.794], [7.692, 3.385, 3.067], [6.623, 10.471, 10.409], [8.295, 4.59, 6.446], [6.686, 8.973, 1.922], [10.03, 2.614, 6.159], [2.759, 7.981, 4.171], [2.774, 9.967, 10.006], [2.837, 8.849, 1.744], [9.415, 6.995, 6.23], [6.354, 7.201, 7.796], [1.106, 0.95, 0.555], [5.094, 5.049, 6.74], [5.82, 1.286, 3.782], [9.797, 0.274, 7.466], [6.753, 5.276, 9.578], [9.517, 4.74, 1.574], [7.442, 6.078, 2.201], [1.322, 10.021, 3.575], [0.441, 5.851, 10.265], [2.592, 9.145, 6.619], [3.941, 6.007, 2.101], [9.045, 5.444, 4.077], [9.853, 0.333, 4.817], [4.397, 9.938, 4.801], [4.616, 1.758, 6.019], [10.29, 9.426, 10.535], [9.226, 1.308, 0.084], [2.448, 5.319, 8.466], [0.668, 7.333, 8.184], [7.27, 7.844, 10.229], [0.741, 2.005, 3.463], [6.291, 2.986, 8.07], [2.537, 3.986, 3.277], [8.83, 6.608, 8.735], [9.21, 3.158, 8.626], [9.859, 0.16, 2.236]], "Si": [[3.745, 3.176, 0.406], [9.545, 3.749, 7.188], [2.119, 2.657, 4.119], [10.035, 6.49, 7.65], [2.452, 0.918, 10.245], [1.796, 8.576, 2.985], [5.657, 6.499, 6.486], [10.263, 0.199, 0.634], [6.173, 3.756, 9.479], [0.167, 0.491, 3.527], [8.453, 5.924, 5.467], [8.341, 4.815, 2.69], [1.624, 6.364, 9.286], [6.354, 9.008, 0.358], [4.487, 0.919, 4.635], [3.528, 8.709, 5.421], [7.226, 6.711, 9.061], [3.995, 4.573, 2.833], [9.355, 1.111, 6.14], [3.245, 8.642, 0.209]]}}, "run_times": ["a learned potential's quench at 7 K/ps in LAMMPS, 4 melts to a run, 4 runs (397 to 402 atoms): 4,342 to 4,796 s each on 4 vCPUs (AMD EPYC).", "a learned potential's quench of 6 small cells in LAMMPS (80 atoms): 245 s on 4 vCPUs (AMD EPYC).", "r²SCAN relaxation, 6 runs (80 atoms): 34 to 88 s each on 16 vCPUs (AMD EPYC, Intel Xeon).", "r²SCAN single point, 6 runs (80 atoms): 6 to 14 s each on 16 vCPUs (AMD EPYC, Intel Xeon).", "HSE06 single point, 6 runs (80 atoms): 13 to 40 s each on 16 vCPUs (AMD EPYC)."]}